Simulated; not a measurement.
{"series": "Ordered monolayers: R = undecyl; bare rutile TiO₂(110); 3.49 molecules per nm²", "what_changes": "the head", "about": "These values are gathered from the members' own records, and the series may have further members that aren't given here. A pair of members is compared in the methods that have both. The methods disagree on it if two put it in opposite orders, each by more than any stated margin, and it's otherwise too close to tell if one is within that margin. Signs are counted likewise. A percentage is null where the mean size is within the margin. Agreement between methods doesn't show that they're right.", "quantities": [{"quantity": "the energy of the equation, per molecule, in eV", "methods_and_checks": ["Plane-wave PAW DFT in VASP 6.6.1, at 0 K with no vibrations. rev-vdW-DF2 relaxed the structures, and r²SCAN+rVV10, optB88-vdW and BEEF-vdW are single points on those. These calculations missed our marks against measured monolayers, as their changes of work function are off by 69 to 87%, mostly too negative, and their energies are unchecked. A second, harder search of 55 random layers found a packing over 0.1 eV lower for 3 of them, by up to 0.3 eV (16%). It moved their changes of work function, which depend strongly on the packing, by about 0.14 eV (12%) on average, and by up to 1.6 eV."], "members": [{"member": "R–COOH → RCOO* + H*", "rev-vdW-DF2": -2.42, "r²SCAN+rVV10": -2.6, "optB88-vdW": -2.89, "BEEF-vdW": -1.93}, {"member": "R–PO(OH)₂ → RPO₃H* + H*", "note": "Protons moved as it relaxed. In each cell the molecules have given 1 to the face, where by the equation they give 2. The values are of the relaxed structure.", "rev-vdW-DF2": -3.17, "r²SCAN+rVV10": -3.45, "optB88-vdW": -3.7, "BEEF-vdW": -2.4}, {"member": "R–SH → RS* + H*", "note": "Protons moved as it relaxed. In each cell the molecules have given 1 to the face, where by the equation they give 2. The values are of the relaxed structure.", "rev-vdW-DF2": -1.63, "r²SCAN+rVV10": -1.8, "optB88-vdW": -2.1, "BEEF-vdW": -0.9}], "agreement": {"margin": 0.1, "all methods": {"on_each_member's_sign": {"agree": 3, "disagree": 0}, "on_each_pair's_order": {"agree": 3, "disagree": 0}}, "r²SCAN+rVV10 against rev-vdW-DF2": {"on_each_member's_sign": {"agree": 3, "disagree": 0}, "on_each_pair's_order": {"agree": 3, "disagree": 0}, "mean_difference": -0.21, "mean_absolute_difference_as_percent_of_the_mean_size": 8.7, "mean_absolute_difference_in_changes_between_members_as_percent_of_their_mean_size": 7.1}, "optB88-vdW against rev-vdW-DF2": {"on_each_member's_sign": {"agree": 3, "disagree": 0}, "on_each_pair's_order": {"agree": 3, "disagree": 0}, "mean_difference": -0.49, "mean_absolute_difference_as_percent_of_the_mean_size": 20.4, "mean_absolute_difference_in_changes_between_members_as_percent_of_their_mean_size": 3.9}, "BEEF-vdW against rev-vdW-DF2": {"on_each_member's_sign": {"agree": 3, "disagree": 0}, "on_each_pair's_order": {"agree": 3, "disagree": 0}, "mean_difference": 0.663, "mean_absolute_difference_as_percent_of_the_mean_size": 27.6, "mean_absolute_difference_in_changes_between_members_as_percent_of_their_mean_size": 18.2}}}, {"quantity": "the change of work function, in eV", "methods_and_checks": ["Plane-wave PAW DFT in VASP 6.6.1, at 0 K with no vibrations. rev-vdW-DF2 relaxed the structures, and r²SCAN+rVV10, optB88-vdW and BEEF-vdW are single points on those. These calculations missed our marks against measured monolayers, as their changes of work function are off by 69 to 87%, mostly too negative, and their energies are unchecked. A second, harder search of 55 random layers found a packing over 0.1 eV lower for 3 of them, by up to 0.3 eV (16%). It moved their changes of work function, which depend strongly on the packing, by about 0.14 eV (12%) on average, and by up to 1.6 eV."], "members": [{"member": "R–COOH → RCOO* + H*", "rev-vdW-DF2": -1.22, "r²SCAN+rVV10": -1.24, "optB88-vdW": -1.22, "BEEF-vdW": -1.12}, {"member": "R–PO(OH)₂ → RPO₃H* + H*", "note": "Protons moved as it relaxed. In each cell the molecules have given 1 to the face, where by the equation they give 2. The values are of the relaxed structure.", "rev-vdW-DF2": -1.41, "r²SCAN+rVV10": -1.43, "optB88-vdW": -1.41, "BEEF-vdW": -1.36}, {"member": "R–SH → RS* + H*", "note": "Protons moved as it relaxed. In each cell the molecules have given 1 to the face, where by the equation they give 2. The values are of the relaxed structure.", "rev-vdW-DF2": -1.22, "r²SCAN+rVV10": -1.21, "optB88-vdW": -1.22, "BEEF-vdW": -1.17}], "agreement": {"margin": 0.3, "all methods": {"on_each_member's_sign": {"agree": 3, "disagree": 0}, "on_each_pair's_order": {"agree": 0, "disagree": 0, "too_close_to_tell": 3}}, "r²SCAN+rVV10 against rev-vdW-DF2": {"on_each_member's_sign": {"agree": 3, "disagree": 0}, "on_each_pair's_order": {"agree": 0, "disagree": 0, "too_close_to_tell": 3}, "mean_difference": -0.01, "mean_absolute_difference_as_percent_of_the_mean_size": 1.3, "mean_absolute_difference_in_changes_between_members_as_percent_of_their_mean_size": null}, "optB88-vdW against rev-vdW-DF2": {"on_each_member's_sign": {"agree": 3, "disagree": 0}, "on_each_pair's_order": {"agree": 0, "disagree": 0, "too_close_to_tell": 3}, "mean_difference": 0.0, "mean_absolute_difference_as_percent_of_the_mean_size": 0.0, "mean_absolute_difference_in_changes_between_members_as_percent_of_their_mean_size": null}, "BEEF-vdW against rev-vdW-DF2": {"on_each_member's_sign": {"agree": 3, "disagree": 0}, "on_each_pair's_order": {"agree": 0, "disagree": 0, "too_close_to_tell": 3}, "mean_difference": 0.0667, "mean_absolute_difference_as_percent_of_the_mean_size": 5.2, "mean_absolute_difference_in_changes_between_members_as_percent_of_their_mean_size": null}}}]}